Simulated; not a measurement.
{"series": "Ordered monolayers: R–SO₃H → RSO₃* + ½ H₂; bare TiN(100); 3.74 molecules per nm²", "what_changes": "the tail", "about": "These values are gathered from the members' own records, and the series may have further members that aren't given here. A pair of members is compared in the methods that have both. The methods disagree on it if two put it in opposite orders, each by more than any stated margin, and it's otherwise too close to tell if one is within that margin. Signs are counted likewise. A percentage is null where the mean size is within the margin. Agreement between methods doesn't show that they're right.", "quantities": [{"quantity": "the energy of the equation, per molecule, in eV", "methods_and_checks": ["Plane-wave PAW DFT in VASP 6.6.1, at 0 K with no vibrations. rev-vdW-DF2 relaxed the structures, and r²SCAN+rVV10, optB88-vdW and BEEF-vdW are single points on those. These calculations missed our marks against measured monolayers, as their changes of work function are off by 69 to 87%, mostly too negative, and their energies are unchecked. A second, harder search of 55 random layers found a packing over 0.1 eV lower for 3 of them, by up to 0.3 eV (16%). It moved their changes of work function, which depend strongly on the packing, by about 0.14 eV (12%) on average, and by up to 1.6 eV."], "members": [{"member": "R = butyl", "rev-vdW-DF2": -2.84, "r²SCAN+rVV10": -3.19, "optB88-vdW": -3.17, "BEEF-vdW": -2.5}, {"member": "R = phenyl", "rev-vdW-DF2": -2.82, "r²SCAN+rVV10": -3.17, "optB88-vdW": -3.17, "BEEF-vdW": -2.49}, {"member": "R = octyl", "rev-vdW-DF2": -3.15, "r²SCAN+rVV10": -3.53, "optB88-vdW": -3.64, "BEEF-vdW": -2.66}, {"member": "R = 1H,1H,2H,2H-perfluorodecyl", "rev-vdW-DF2": -3.36, "r²SCAN+rVV10": -3.86, "optB88-vdW": -4.07, "BEEF-vdW": -3.35}, {"member": "R = dodecyl", "rev-vdW-DF2": -3.46, "r²SCAN+rVV10": -3.87, "optB88-vdW": -4.1, "BEEF-vdW": -2.81}, {"member": "R = octadecyl", "rev-vdW-DF2": -3.95, "r²SCAN+rVV10": -4.38, "optB88-vdW": -4.8, "BEEF-vdW": -3.06}], "agreement": {"margin": 0.1, "all methods": {"on_each_member's_sign": {"agree": 6, "disagree": 0}, "on_each_pair's_order": {"agree": 12, "disagree": 1, "too_close_to_tell": 2}}, "r²SCAN+rVV10 against rev-vdW-DF2": {"on_each_member's_sign": {"agree": 6, "disagree": 0}, "on_each_pair's_order": {"agree": 13, "disagree": 0, "too_close_to_tell": 2}, "mean_difference": -0.403, "mean_absolute_difference_as_percent_of_the_mean_size": 12.4, "mean_absolute_difference_in_changes_between_members_as_percent_of_their_mean_size": 13.2}, "optB88-vdW against rev-vdW-DF2": {"on_each_member's_sign": {"agree": 6, "disagree": 0}, "on_each_pair's_order": {"agree": 13, "disagree": 0, "too_close_to_tell": 2}, "mean_difference": -0.562, "mean_absolute_difference_as_percent_of_the_mean_size": 17.2, "mean_absolute_difference_in_changes_between_members_as_percent_of_their_mean_size": 49.6}, "BEEF-vdW against rev-vdW-DF2": {"on_each_member's_sign": {"agree": 6, "disagree": 0}, "on_each_pair's_order": {"agree": 12, "disagree": 1, "too_close_to_tell": 2}, "mean_difference": 0.452, "mean_absolute_difference_as_percent_of_the_mean_size": 13.8, "mean_absolute_difference_in_changes_between_members_as_percent_of_their_mean_size": 71.4}}}, {"quantity": "the change of work function, in eV", "methods_and_checks": ["Plane-wave PAW DFT in VASP 6.6.1, at 0 K with no vibrations. rev-vdW-DF2 relaxed the structures, and r²SCAN+rVV10, optB88-vdW and BEEF-vdW are single points on those. These calculations missed our marks against measured monolayers, as their changes of work function are off by 69 to 87%, mostly too negative, and their energies are unchecked. A second, harder search of 55 random layers found a packing over 0.1 eV lower for 3 of them, by up to 0.3 eV (16%). It moved their changes of work function, which depend strongly on the packing, by about 0.14 eV (12%) on average, and by up to 1.6 eV."], "members": [{"member": "R = butyl", "rev-vdW-DF2": 1.07, "r²SCAN+rVV10": 1.24, "optB88-vdW": 1.12, "BEEF-vdW": 1.2}, {"member": "R = phenyl", "rev-vdW-DF2": 0.45, "r²SCAN+rVV10": 0.6, "optB88-vdW": 0.48, "BEEF-vdW": 0.59}, {"member": "R = octyl", "rev-vdW-DF2": 1.08, "r²SCAN+rVV10": 1.24, "optB88-vdW": 1.12, "BEEF-vdW": 1.21}, {"member": "R = 1H,1H,2H,2H-perfluorodecyl", "rev-vdW-DF2": 2.24, "r²SCAN+rVV10": 2.41, "optB88-vdW": 2.29, "BEEF-vdW": 2.42}, {"member": "R = dodecyl", "rev-vdW-DF2": 1.09, "r²SCAN+rVV10": 1.25, "optB88-vdW": 1.15, "BEEF-vdW": 1.23}, {"member": "R = octadecyl", "rev-vdW-DF2": 1.06, "r²SCAN+rVV10": 1.22, "optB88-vdW": 1.1, "BEEF-vdW": 1.2}], "agreement": {"margin": 0.3, "all methods": {"on_each_member's_sign": {"agree": 6, "disagree": 0}, "on_each_pair's_order": {"agree": 9, "disagree": 0, "too_close_to_tell": 6}}, "r²SCAN+rVV10 against rev-vdW-DF2": {"on_each_member's_sign": {"agree": 6, "disagree": 0}, "on_each_pair's_order": {"agree": 9, "disagree": 0, "too_close_to_tell": 6}, "mean_difference": 0.162, "mean_absolute_difference_as_percent_of_the_mean_size": 13.9, "mean_absolute_difference_in_changes_between_members_as_percent_of_their_mean_size": 1.4}, "optB88-vdW against rev-vdW-DF2": {"on_each_member's_sign": {"agree": 6, "disagree": 0}, "on_each_pair's_order": {"agree": 9, "disagree": 0, "too_close_to_tell": 6}, "mean_difference": 0.045, "mean_absolute_difference_as_percent_of_the_mean_size": 3.9, "mean_absolute_difference_in_changes_between_members_as_percent_of_their_mean_size": 2.1}, "BEEF-vdW against rev-vdW-DF2": {"on_each_member's_sign": {"agree": 6, "disagree": 0}, "on_each_pair's_order": {"agree": 9, "disagree": 0, "too_close_to_tell": 6}, "mean_difference": 0.143, "mean_absolute_difference_as_percent_of_the_mean_size": 12.3, "mean_absolute_difference_in_changes_between_members_as_percent_of_their_mean_size": 3.1}}}]}